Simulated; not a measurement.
{"material": "Fm-3m Ba₂MgWO₆(110) on Ia-3 La₂O₃(110)", "family": "junctions of semiconductors and insulators", "design": {"substrate": "La2O3 Ia-3", "film": "Ba2MgWO6", "fit": 1}, "method": "One abrupt interface between two stoichiometric slabs in vacuum, at 0 K, with the film strained to the substrate. Indices are on the axes of each space group's standard setting. Each crystal was relaxed beforehand in r²SCAN+rVV10 in VASP. The learned potential PET-MAD ranked its faces and endings, and with D3 chose the arrangement, and but for magnetic metals and some other magnets set the film's thinning and inner displacements and each slab's far face, which DFT holds as they are. r²SCAN+rVV10 in our DFT code (PAW, 480 eV, dipole correction) relaxed up to 6 Å on each side of the interface, and the same atoms of each slab alone, for up to three pairs of endings. The values are those of the pair with the highest work of separation less the cost of its two cuts, which is the potential's less what the bare slabs gain in DFT. Band edges are those of the unstrained bulk crystals in HSE06, plus any spin–orbit shift from r²SCAN in VASP, lined up by the atoms' potentials in each slab's middle, and followed to the interface along any field there.", "check_against_measurements": {"summary": "The valence offsets were compared with published measurements on 103 pairs, whatever face was measured, and the conduction offsets on 40, many of them derived from measured gaps. They were 0.91 and 0.93 eV off (root mean square). Half of the valence offsets were within 0.38 eV, but 19 missed by over 1 eV, and the worst by 3.9 eV. Sorted afterwards, those with a face that is said to be made neutral by a partly filled plane, or with a warning of a field, did no better than predicting no change, and those with a gap of over 6 eV were about 1.2 eV off. The work and the dipole are unchecked. About a fifth of the library was added after this comparison: most of its magnets, ordered alloys and semimetals, every crystal of over 24 atoms, and those with Pr, Nd or a noble gas.", "properties": {"valence offset": {"bar": "missed, with a mean error in a change of 0.92 eV, against a bar of 0.35 and 1.76 for predicting no change", "least_change_taken_as_resolved": "0.95 eV"}, "conduction offset": {"bar": "missed, with a mean error in a change of 0.70 eV, against a bar of 0.35 and 1.42 for predicting no change", "least_change_taken_as_resolved": "0.95 eV"}}}, "known_limit": "Our DFT code often warns that a k-mesh, which is shifted off Γ, lacks the crystal's symmetry. For 107 bulk crystals with that warning, the HSE06 gaps were within 0.1 eV of VASP's. Its effect on the slabs is untested.", "warnings": ["Only those faces of La₂O₃ that have small cells were tried, so it may have one of lower energy.", "Nothing tests how far the two crystals would react in time, or whether this interface could be grown. Other faces, endings or oxygen contents can give very different values."], "caution": "Some of these results are doubtful; see the notes after them.", "substrate": {"formula": "La2O3", "space_group": "Ia-3", "lattice_lengths_A": [11.335, 11.335, 11.335], "face": "(110)", "cells_in_the_ending": 1, "outer_planes_before_relaxing": "LaO₃, La₃O₃ at 0.4 Å, La₃O₄ at 2.2 Å, LaO₂ at 2.5 Å", "on_the_relaxed_bare_face": "each element's outermost atom lies at a depth of 0.0 Å for O and 0.1 Å for La", "hse06_gap_eV": 4.91, "r2scan_rvv10_gap_without_spin_orbit_coupling_eV": 3.78, "spin_orbit_coupling_included": true, "bare_ionisation_energy_eV": 5.17, "bare_electron_affinity_eV": 0.26}, "film": {"formula": "Ba2MgWO6", "space_group": "Fm-3m", "lattice_lengths_A": [8.076, 8.076, 8.076], "face": "(110)", "cells_in_the_ending": 1, "outer_planes_before_relaxing": "O₂, Ba₂MgWO₂ at 1.4 Å, O₄ at 2.8 Å (the cut goes through a plane of O₄, and leaves it partly filled, with O₂)", "on_the_relaxed_bare_face": "each element's outermost atom lies at a depth of 0.0 Å for O, 1.1 Å for W, 1.3 Å for Ba and 1.6 Å for Mg", "note": "The lattice lengths are the unstrained crystal's, and the bare levels the strained film's.", "hse06_gap_eV": 4.29, "r2scan_rvv10_gap_without_spin_orbit_coupling_eV": 3.31, "spin_orbit_coupling_included": true, "bare_ionisation_energy_eV": 7.06, "bare_electron_affinity_eV": 2.77}, "fit": "2 cells of Ba₂MgWO₆(110) on 1 of La₂O₃(110), with [1-12] along [1-1-1], in 90.8 Å² and 240 atoms; the film is strained by −0.8% and −0.8% in the plane and +0.6% along its normal", "values": {"valence_offset_eV": -0.76, "conduction_offset_eV": -1.38, "work_of_separation_J_per_m2": 1.24, "shortest_distance_across_A": 2.01, "interface_dipole_eV": 1.13, "alignment": "staggered (type II), with the lower conduction edge in Ba₂MgWO₆ and the higher valence edge in La₂O₃"}, "standard_errors": {}, "definitions": {"valence_offset_eV": "The film's valence edge less the substrate's.", "conduction_offset_eV": "The film's conduction edge less the substrate's.", "work_of_separation_J_per_m2": "The energy to part the interface into two relaxed slabs, with the film still strained.", "shortest_distance_across_A": "The shortest distance between an atom of the substrate and one of the film.", "interface_dipole_eV": "How far joining raises the film's levels against the substrate's, from where a common vacuum level puts them."}, "search": ["the learned potential PET-MAD, with D3's dispersion, relaxed 32 placings of 2 pairs of endings, and has a work of separation of 1.34 J/m² for this one", "La₂O₃ ends, before relaxing and in one cell of its face, in LaO₃, La₃O₃ at 0.4 Å, La₃O₄ at 2.2 Å, LaO₂ at 2.5 Å", "Ba₂MgWO₆ ends, before relaxing and in one cell of its face, in O₂, Ba₂MgWO₂ at 1.4 Å, O₄ at 2.8 Å (the cut goes through a plane of O₄, and leaves it partly filled, with O₂)"], "other_endings": ["in the same DFT with La₂O₃ ending in La₃O₄, LaO₂ at 0.4 Å, LaO₃ at 2.0 Å, La₃O₃ at 2.4 Å, which ranks 0.44 J/m² behind: valence offset −0.86 eV, conduction offset −1.48 eV, dipole +1.15 eV and work of separation 0.80 J/m², with a bare ionisation energy of 5.04 eV for La₂O₃ and O–La nearest across (its joined cell's furthest atom, of O, moved 1.02 Å)"], "bonding": "shortest distance across 2.01 Å (Mg–O, the film's atom first); contacts within 1.17 times their covalent radii and 0.7 Å of both atoms' shortest: Mg–O 3.3 per nm² at 2.01–2.10 Å, O–La 14.3 per nm² at 2.54–2.95 Å, Ba–O 2.2 per nm² at 2.66–2.77 Å, W–La 2.2 per nm² at 3.33 Å", "structure": {"cell_A": [[9.816, 0.0, 0.0], [-3.272, 9.255, 0.0], [0.0, 0.0, 51.84]], "symbols": "La O O O La La O O O La O La O O La La O O La O La O O O La La O O O La O La O O La La O O La O La O O O La La O O O La O La O O La La O O La O La O O O La La O O O La O La O O La La O O La O La O O O La La O O O La O La O O La La O O La O O O Ba Ba Mg W O O O O O O Ba Ba Mg W O O O O O O Ba Ba Mg W O O O O O O Ba Ba Mg W O O O O O O Ba Ba Mg W O O O O O O Ba Ba Mg W O O O O O O Ba Ba Mg W O O O O O O Ba Ba Mg W O O O O O O Ba Ba Mg W O O O O O O Ba Ba Mg W O O O O O O Ba Ba Mg W O O O O O O Ba Ba Mg W O O O O O O Ba Ba Mg W O O O O O O Ba Ba Mg W O O O O", "substrate_atoms": 100, "positions_from_the_learned_potential_A": [[1.87, 5.61, 6.53], [5.87, 8.56, 6.62], [5.57, 0.93, 6.58], [4.21, 5.54, 6.71], [4.71, 3.2, 6.77], [-1.84, 7.83, 6.73], [6.94, 3.51, 7.02], [2.18, 3.46, 6.93], [-0.43, 5.98, 6.82], [7.86, 1.27, 6.93], [-0.83, 9.18, 8.24], [4.75, 7.07, 8.32], [2.24, 6.88, 8.41], [-0.58, 2.4, 8.55], [-1.57, 4.6, 8.55], [1.6, 9.25, 8.6], [7.16, 6.83, 8.65], [4.27, 2.35, 8.88], [1.77, 2.19, 8.86], [7.27, 0.12, 8.89], [-1.45, 7.96, 10.44], [7.11, 3.47, 10.47], [4.34, 5.98, 10.46], [-0.54, 5.66, 10.58], [1.82, 6.04, 10.64], [8.34, 1.43, 10.64], [2.22, 3.69, 10.71], [0.87, 8.36, 10.77], [0.89, 0.88, 10.79], [4.74, 3.62, 10.84], [4.17, 9.25, 12.32], [7.99, 4.76, 12.39], [-2.49, 7.17, 12.41], [4.06, 2.02, 12.53], [4.91, 6.94, 12.62], [1.64, 2.31, 12.62], [-0.78, 2.61, 12.71], [2.49, 6.72, 12.83], [1.82, 9.12, 12.85], [5.65, 4.64, 12.92], [8.37, 1.02, 14.39], [2.38, 3.73, 14.46], [-0.9, 5.52, 14.48], [1.04, 0.95, 14.55], [-1.82, 7.83, 14.62], [4.72, 3.21, 14.62], [0.55, 8.24, 14.69], [5.5, 7.94, 14.76], [5.99, 1.17, 14.78], [1.45, 5.92, 14.85], [5.76, 4.56, 16.32], [1.45, 2.45, 16.4], [8.77, 2.27, 16.41], [2.72, 7.07, 16.53], [4.91, 0.0, 16.62], [-1.64, 4.63, 16.62], [3.82, 2.18, 16.71], [-2.23, 6.98, 16.83], [5.09, 6.81, 16.85], [0.78, 4.7, 16.92], [5.09, 3.34, 18.4], [0.55, 8.09, 18.47], [1.04, 1.32, 18.49], [5.99, 1.01, 18.56], [8.37, 1.42, 18.63], [1.82, 6.05, 18.63], [5.5, 8.3, 18.7], [7.44, 3.73, 18.77], [4.17, 5.53, 18.79], [-1.82, 8.23, 18.86], [0.86, 4.6, 20.25], [4.73, 0.14, 20.48], [4.13, 2.59, 20.51], [-2.24, 6.6, 20.39], [1.59, 2.29, 20.58], [4.96, 6.93, 20.59], [2.55, 7.21, 20.78], [9.05, 1.95, 20.77], [-1.47, 4.37, 20.88], [2.33, 0.0, 20.71], [2.05, 5.46, 22.59], [5.93, 8.25, 22.56], [6.1, 0.64, 22.46], [4.46, 5.42, 22.31], [4.93, 2.97, 22.81], [-1.52, 7.82, 22.49], [7.29, 3.17, 22.85], [0.58, 3.52, 22.81], [0.35, 6.75, 23.53], [8.27, 1.1, 23.09], [3.38, 0.98, 22.93], [5.27, 6.62, 24.16], [2.91, 6.72, 25.0], [-0.41, 2.3, 25.27], [-1.2, 4.54, 24.24], [1.77, 8.77, 24.21], [7.39, 5.8, 22.91], [3.08, 3.86, 24.1], [1.85, 2.05, 24.26], [4.29, 9.09, 25.1], [-2.16, 6.69, 45.31], [-0.5, 9.01, 45.31], [-2.83, 8.92, 44.02], [0.17, 6.79, 44.03], [0.3, 3.23, 43.73], [3.58, 0.91, 44.21], [1.95, 9.02, 44.07], [1.93, 2.06, 44.07], [-0.47, 9.05, 42.65], [-2.19, 6.66, 42.65], [-0.59, 1.99, 42.56], [4.47, 9.09, 42.56], [1.88, 9.06, 41.19], [2.01, 2.02, 41.19], [-1.33, 7.85, 41.18], [8.48, 0.91, 41.13], [-3.02, 9.08, 41.15], [0.36, 6.62, 41.15], [4.46, 9.04, 39.79], [-0.58, 2.04, 39.79], [-2.22, 6.66, 39.66], [-0.44, 9.04, 39.66], [-2.97, 9.01, 38.29], [0.31, 6.7, 38.29], [0.3, 3.23, 38.29], [3.58, 0.91, 38.29], [1.9, 9.1, 38.29], [1.98, 1.98, 38.29], [-0.45, 9.04, 36.92], [-2.22, 6.66, 36.91], [-0.58, 2.04, 36.79], [4.47, 9.04, 36.79], [1.94, 9.01, 35.42], [1.94, 2.07, 35.42], [-1.33, 7.85, 35.42], [8.48, 0.91, 35.42], [-3.01, 9.1, 35.41], [0.35, 6.61, 35.42], [4.46, 9.04, 34.04], [-0.58, 2.04, 34.04], [-2.22, 6.66, 33.92], [-0.44, 9.04, 33.92], [-2.97, 9.01, 32.54], [0.31, 6.7, 32.55], [0.3, 3.23, 32.54], [3.58, 0.91, 32.54], [1.9, 9.1, 32.54], [1.98, 1.98, 32.54], [-0.45, 9.04, 31.17], [-2.22, 6.66, 31.17], [-0.56, 2.01, 31.04], [4.43, 9.03, 31.03], [1.94, 9.01, 29.68], [1.96, 2.07, 29.7], [-1.33, 7.87, 29.69], [8.46, 0.9, 29.69], [-3.04, 9.07, 29.65], [0.38, 6.65, 29.61], [4.43, 9.07, 28.27], [-0.55, 2.01, 28.33], [-2.18, 6.67, 28.23], [-0.49, 9.09, 28.19], [-3.02, 9.04, 26.79], [0.27, 6.78, 26.8], [0.24, 3.14, 26.98], [3.61, 0.94, 26.84], [1.84, 8.96, 26.81], [2.06, 2.15, 26.77], [-0.54, 9.14, 25.51], [-2.23, 6.72, 25.53], [4.38, 2.07, 45.31], [6.04, 4.38, 45.31], [3.71, 4.29, 44.02], [6.71, 2.16, 44.03], [3.58, 7.85, 43.73], [6.85, 5.54, 44.21], [-1.32, 4.39, 44.07], [5.2, 6.69, 44.07], [6.07, 4.43, 42.65], [4.35, 2.03, 42.65], [2.68, 6.62, 42.56], [1.2, 4.46, 42.56], [-1.4, 4.43, 41.19], [5.28, 6.65, 41.19], [5.21, 3.23, 41.18], [1.94, 5.54, 41.13], [3.52, 4.46, 41.15], [6.91, 2.0, 41.15], [1.19, 4.42, 39.79], [2.69, 6.66, 39.79], [4.33, 2.04, 39.66], [6.1, 4.42, 39.66], [3.57, 4.39, 38.29], [6.85, 2.07, 38.29], [3.58, 7.85, 38.29], [6.85, 5.54, 38.29], [-1.37, 4.47, 38.29], [5.26, 6.61, 38.29], [6.1, 4.42, 36.92], [4.33, 2.04, 36.91], [2.69, 6.66, 36.79], [1.19, 4.42, 36.79], [-1.34, 4.39, 35.42], [5.22, 6.7, 35.42], [5.21, 3.23, 35.42], [1.94, 5.54, 35.42], [3.54, 4.47, 35.41], [6.89, 1.98, 35.42], [1.19, 4.42, 34.04], [2.69, 6.66, 34.04], [4.33, 2.04, 33.92], [6.1, 4.42, 33.92], [3.57, 4.39, 32.54], [6.85, 2.07, 32.55], [3.58, 7.85, 32.54], [6.85, 5.54, 32.54], [-1.37, 4.47, 32.54], [5.26, 6.61, 32.54], [6.1, 4.42, 31.17], [4.33, 2.04, 31.17], [2.72, 6.65, 30.99], [1.16, 4.42, 30.97], [-1.33, 4.4, 29.72], [5.21, 6.7, 29.68], [5.22, 3.23, 29.67], [1.96, 5.55, 29.62], [3.52, 4.44, 29.63], [6.91, 2.01, 29.66], [1.17, 4.45, 28.2], [2.73, 6.64, 28.24], [4.39, 2.03, 28.18], [6.09, 4.42, 28.17], [3.61, 4.43, 26.65], [6.92, 2.02, 26.7], [3.59, 7.86, 26.68], [6.86, 5.57, 26.87], [-1.3, 4.52, 26.79], [5.28, 6.67, 26.81], [6.15, 4.5, 25.44], [4.52, 1.84, 25.45]], "relaxed_positions_A": [[1.87, 5.61, 6.53], [5.87, 8.56, 6.62], [5.57, 0.93, 6.58], [4.21, 5.54, 6.71], [4.71, 3.2, 6.77], [-1.84, 7.83, 6.73], [6.94, 3.51, 7.02], [2.18, 3.46, 6.93], [-0.43, 5.98, 6.82], [7.86, 1.27, 6.93], [-0.83, 9.18, 8.24], [4.75, 7.07, 8.32], [2.24, 6.88, 8.41], [-0.58, 2.4, 8.55], [-1.57, 4.6, 8.55], [1.6, 9.25, 8.6], [7.16, 6.83, 8.65], [4.27, 2.35, 8.88], [1.77, 2.19, 8.86], [7.27, 0.12, 8.89], [-1.45, 7.96, 10.44], [7.11, 3.47, 10.47], [4.34, 5.98, 10.46], [-0.54, 5.66, 10.58], [1.82, 6.04, 10.64], [8.34, 1.43, 10.64], [2.22, 3.69, 10.71], [0.87, 8.36, 10.77], [0.89, 0.88, 10.79], [4.74, 3.62, 10.84], [4.17, 9.25, 12.32], [7.99, 4.76, 12.39], [-2.49, 7.17, 12.41], [4.06, 2.02, 12.53], [4.91, 6.94, 12.62], [1.64, 2.31, 12.62], [-0.78, 2.61, 12.71], [2.49, 6.72, 12.83], [1.82, 9.12, 12.85], [5.65, 4.64, 12.92], [8.37, 1.02, 14.39], [2.38, 3.73, 14.46], [-0.9, 5.52, 14.48], [1.04, 0.95, 14.55], [-1.82, 7.83, 14.62], [4.72, 3.21, 14.62], [0.55, 8.24, 14.69], [5.5, 7.94, 14.76], [5.99, 1.17, 14.78], [1.45, 5.92, 14.85], [5.76, 4.56, 16.32], [1.45, 2.45, 16.4], [8.77, 2.27, 16.41], [2.72, 7.07, 16.53], [4.91, 0.0, 16.62], [-1.64, 4.63, 16.62], [3.82, 2.18, 16.71], [-2.23, 6.98, 16.83], [5.09, 6.81, 16.85], [0.78, 4.7, 16.92], [5.09, 3.34, 18.4], [0.55, 8.09, 18.47], [1.04, 1.32, 18.49], [5.99, 1.01, 18.56], [8.37, 1.42, 18.63], [1.82, 6.05, 18.63], [5.5, 8.3, 18.7], [7.44, 3.73, 18.77], [4.17, 5.53, 18.79], [-1.82, 8.23, 18.86], [0.87, 4.61, 20.31], [4.74, 0.13, 20.45], [4.12, 2.6, 20.55], [-2.28, 6.61, 20.43], [1.6, 2.27, 20.57], [4.97, 6.92, 20.59], [2.54, 7.22, 20.82], [9.04, 1.94, 20.8], [-1.46, 4.38, 20.88], [2.35, 0.01, 20.71], [2.02, 5.45, 22.55], [5.93, 8.28, 22.62], [6.07, 0.67, 22.53], [4.45, 5.44, 22.35], [4.92, 2.99, 22.81], [-1.52, 7.86, 22.5], [7.28, 3.21, 22.86], [0.53, 3.52, 22.87], [0.33, 6.74, 23.53], [8.26, 1.14, 23.09], [3.31, 0.93, 22.98], [5.26, 6.65, 24.18], [2.84, 6.71, 25.13], [-0.44, 2.3, 25.33], [-1.22, 4.58, 24.26], [1.75, 8.77, 24.23], [7.35, 5.85, 22.99], [3.07, 3.86, 24.12], [1.82, 2.07, 24.29], [4.29, 9.08, 25.16], [-2.18, 6.7, 45.36], [-0.52, 9.02, 45.36], [-2.85, 8.93, 44.07], [0.15, 6.8, 44.07], [0.29, 3.23, 43.78], [3.56, 0.92, 44.25], [1.94, 9.03, 44.11], [1.92, 2.07, 44.12], [-0.49, 9.06, 42.7], [-2.2, 6.66, 42.7], [-0.6, 2.0, 42.61], [4.46, 9.09, 42.6], [1.86, 9.07, 41.24], [1.99, 2.03, 41.24], [-1.34, 7.86, 41.23], [8.47, 0.92, 41.18], [-3.04, 9.09, 41.2], [0.35, 6.63, 41.2], [4.45, 9.05, 39.83], [-0.59, 2.04, 39.83], [-2.23, 6.67, 39.71], [-0.46, 9.05, 39.71], [-2.98, 9.02, 38.33], [0.29, 6.7, 38.34], [0.29, 3.23, 38.33], [3.56, 0.92, 38.33], [1.89, 9.11, 38.33], [1.97, 1.99, 38.33], [-0.46, 9.05, 36.96], [-2.23, 6.67, 36.96], [-0.6, 2.04, 36.84], [4.45, 9.05, 36.84], [1.92, 9.02, 35.46], [1.93, 2.08, 35.46], [-1.35, 7.86, 35.46], [8.47, 0.92, 35.46], [-3.02, 9.11, 35.46], [0.33, 6.61, 35.46], [4.45, 9.05, 34.09], [-0.59, 2.04, 34.09], [-2.23, 6.67, 33.96], [-0.46, 9.05, 33.96], [-2.98, 9.02, 32.59], [0.29, 6.7, 32.59], [0.29, 3.23, 32.59], [3.56, 0.92, 32.59], [1.89, 9.11, 32.59], [1.97, 1.99, 32.59], [-0.46, 9.05, 31.22], [-2.23, 6.67, 31.22], [-0.58, 2.02, 31.11], [4.42, 9.04, 31.09], [1.93, 9.02, 29.71], [1.94, 2.08, 29.74], [-1.34, 7.88, 29.72], [8.45, 0.91, 29.74], [-3.05, 9.08, 29.72], [0.36, 6.65, 29.68], [4.42, 9.08, 28.34], [-0.56, 2.03, 28.39], [-2.2, 6.67, 28.29], [-0.5, 9.1, 28.25], [-3.05, 9.06, 26.8], [0.28, 6.79, 26.82], [0.22, 3.15, 27.03], [3.6, 0.95, 26.88], [1.83, 8.99, 26.88], [2.05, 2.16, 26.82], [-0.56, 9.14, 25.57], [-2.24, 6.75, 25.6], [4.37, 2.07, 45.36], [6.03, 4.39, 45.36], [3.7, 4.3, 44.07], [6.7, 2.17, 44.07], [3.56, 7.86, 43.78], [6.83, 5.55, 44.25], [-1.34, 4.4, 44.11], [5.19, 6.69, 44.12], [6.06, 4.43, 42.7], [4.34, 2.04, 42.7], [2.67, 6.62, 42.61], [1.18, 4.47, 42.6], [-1.41, 4.44, 41.24], [5.27, 6.66, 41.24], [5.2, 3.23, 41.23], [1.93, 5.55, 41.18], [3.51, 4.46, 41.2], [6.89, 2.0, 41.2], [1.17, 4.42, 39.83], [2.68, 6.67, 39.83], [4.31, 2.04, 39.71], [6.09, 4.42, 39.71], [3.56, 4.39, 38.33], [6.84, 2.08, 38.34], [3.56, 7.86, 38.33], [6.84, 5.55, 38.33], [-1.38, 4.48, 38.33], [5.24, 6.61, 38.33], [6.08, 4.42, 36.96], [4.32, 2.04, 36.96], [2.68, 6.67, 36.84], [1.18, 4.42, 36.84], [-1.35, 4.39, 35.46], [5.2, 6.7, 35.46], [5.2, 3.23, 35.46], [1.93, 5.55, 35.46], [3.52, 4.48, 35.46], [6.88, 1.99, 35.46], [1.17, 4.42, 34.09], [2.68, 6.67, 34.09], [4.31, 2.04, 33.96], [6.09, 4.42, 33.96], [3.56, 4.39, 32.59], [6.84, 2.08, 32.59], [3.56, 7.86, 32.59], [6.84, 5.55, 32.59], [-1.38, 4.48, 32.59], [5.24, 6.61, 32.59], [6.08, 4.42, 31.22], [4.32, 2.04, 31.22], [2.7, 6.66, 31.06], [1.14, 4.42, 31.04], [-1.34, 4.41, 29.75], [5.19, 6.7, 29.72], [5.21, 3.24, 29.7], [1.95, 5.55, 29.67], [3.5, 4.45, 29.7], [6.9, 2.02, 29.73], [1.16, 4.47, 28.26], [2.72, 6.65, 28.31], [4.37, 2.05, 28.23], [6.08, 4.43, 28.23], [3.59, 4.46, 26.65], [6.92, 2.03, 26.71], [3.57, 7.87, 26.72], [6.85, 5.58, 26.91], [-1.32, 4.53, 26.85], [5.27, 6.68, 26.87], [6.14, 4.51, 25.49], [4.51, 1.85, 25.49]], "largest_force_eV_per_A": 0.059}, "notes_on_the_results": {"warnings": ["Ba₂MgWO₆'s bare levels, and so the dipole, are those of its partly filled plane, and may be far from a real surface's. So may the line-up, where the crystals hardly bond.", "The joined cell has rearranged, moving an atom of O in La₂O₃ by 2.1 Å, and another search could end elsewhere."]}, "run_times": ["structure search with the learned potential PET-MAD and D3 (240 atoms): 634 s on 16 vCPUs (AMD EPYC).", "r²SCAN+rVV10 potentials and edges of a bulk crystal in our DFT code, 2 runs (10 to 40 atoms): 14 s each on 16 vCPUs (AMD EPYC).", "HSE06 band edges of a bulk crystal in our DFT code (40 atoms): 18 s on 60 vCPUs (AMD EPYC).", "HSE06 band edges of a bulk crystal in our DFT code (10 atoms): 14 s on 16 vCPUs (AMD EPYC).", "r²SCAN+rVV10 relaxation of a slab in our DFT code, 5 runs (100 to 240 atoms): 93 to 915 s each on 16 vCPUs (AMD EPYC, Intel Xeon).", "r²SCAN+rVV10 single point of a slab in our DFT code, 5 runs (100 to 240 atoms): 41 to 326 s each on 16 vCPUs (AMD EPYC, Intel Xeon)."]}